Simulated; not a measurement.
{"formula": "NaSb2", "space_group": "C2/m", "property": "band gap", "method": {"name": "HSE06, without phonons or spin–orbit coupling, but for the values that name the coupling", "program": "dft", "known_error": "In our tests on 27 semiconductors to which it gave under 1 eV, HSE06 missed the measured gap by 0.2 eV on average."}, "notes": ["The change that spin–orbit coupling makes to the gap is from HSE06 made self-consistent with it.", "Coordinates of k are in the reciprocal axes of the conventional cell."], "structure": {"cell": {"a": 13.311, "b": 4.23, "c": 6.508, "beta": 87.67}, "sites": [["Na", "4i", 0.1551, 0, 0.1523], ["Sb", "4i", 0.1749, 0, 0.654], ["Sb", "4i", 0.4701, 0, 0.2915]], "relaxed_in": "r²SCAN+rVV10", "starting_structure": "a guess, made by putting other elements into another crystal's structure, and relaxing or resizing it with learned potentials"}, "values": {"band_gap_eV": 0.32, "gap_type": "indirect", "valence_top_at": "zone-boundary point k = (0, 0, 0.5)", "conduction_bottom_at": "zone-boundary point k = (1, 0, 0)", "least_direct_gap_eV": 0.68, "least_direct_gap_at": "zone-boundary point k = (0, 0, 0.5)", "band_gap_with_spin_orbit_eV": 0.27, "least_direct_gap_with_spin_orbit_eV": 0.63}, "ground_state": {"method": "r²SCAN+rVV10", "program": "dft", "energy_above_hull_meV_per_atom": 14, "band_gap_eV": 0.15, "band_gap_with_spin_orbit_eV": 0.1, "magnetic_order": "none"}, "run_times": {"this_property": ["HSE06 single point with band energies, 3 runs (6 atoms): from 21 s (80 k-points, bands at 3 k-points) to 29 s (80 k-points, bands at 5 k-points) on 16 vCPUs (Intel Xeon), summing to 75 s.", "HSE06+SOC single point with band energies (6 atoms, 30 k-points, bands at 1 k-point): 99 s on 16 vCPUs (Intel Xeon).", "Together these used 46 vCPU-minutes."]}}